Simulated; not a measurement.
{"material": "P-42₁m BaSe₃(100) on R-3m SrNiF₆(10-10)", "family": "junctions of semiconductors and insulators", "design": {"substrate": "SrNiF6", "film": "BaSe3", "fit": 1}, "method": "One abrupt interface between two stoichiometric slabs in vacuum, at 0 K, with the film strained to the substrate. Indices are on the axes of each space group's standard setting. Each crystal was relaxed beforehand in r²SCAN+rVV10 in VASP. The learned potential PET-MAD ranked its faces and endings, and with D3 chose the arrangement, and but for magnetic metals and some other magnets set the film's thinning and inner displacements and each slab's far face, which DFT holds as they are. r²SCAN+rVV10 in our DFT code (PAW, 480 eV, dipole correction) relaxed up to 6 Å on each side of the interface, and the same atoms of each slab alone, for up to three pairs of endings. The values are those of the pair with the highest work of separation less the cost of its two cuts, which is the potential's less what the bare slabs gain in DFT. Band edges are those of the unstrained bulk crystals in HSE06, plus any spin–orbit shift from r²SCAN in VASP, lined up by the atoms' potentials in each slab's middle, and followed to the interface along any field there.", "check_against_measurements": {"summary": "The valence offsets were compared with published measurements on 103 pairs, whatever face was measured, and the conduction offsets on 40, many of them derived from measured gaps. They were 0.91 and 0.93 eV off (root mean square). Half of the valence offsets were within 0.38 eV, but 19 missed by over 1 eV, and the worst by 3.9 eV. Sorted afterwards, those with a face that is said to be made neutral by a partly filled plane, or with a warning of a field, did no better than predicting no change, and those with a gap of over 6 eV were about 1.2 eV off. The work and the dipole are unchecked. About a fifth of the library was added after this comparison: most of its magnets, ordered alloys and semimetals, every crystal of over 24 atoms, and those with Pr, Nd or a noble gas.", "properties": {"valence offset": {"bar": "missed, with a mean error in a change of 0.92 eV, against a bar of 0.35 and 1.76 for predicting no change", "least_change_taken_as_resolved": "0.95 eV"}, "conduction offset": {"bar": "missed, with a mean error in a change of 0.70 eV, against a bar of 0.35 and 1.42 for predicting no change", "least_change_taken_as_resolved": "0.95 eV"}}}, "warnings": ["Nothing tests how far the two crystals would react in time, or whether this interface could be grown. Other faces, endings or oxygen contents can give very different values."], "caution": "Some of these results are doubtful; see the notes after them.", "substrate": {"formula": "SrNiF6", "space_group": "R-3m", "lattice_lengths_A": [7.042, 7.042, 6.602], "face": "(10-10)", "cells_in_the_ending": 1, "outer_planes_before_relaxing": "F, F₂ at 0.7 Å, SrNi at 1.4 Å, F₃ at 2.1 Å (the cut goes through a plane of F₃, and leaves it partly filled, with F)", "on_the_relaxed_bare_face": "each element's outermost atom lies at a depth of 0.0 Å for F, 1.4 Å for Ni and 1.6 Å for Sr", "hse06_gap_eV": 3.84, "r2scan_rvv10_gap_without_spin_orbit_coupling_eV": 2.03, "spin_orbit_coupling_included": true, "bare_ionisation_energy_eV": 10.93, "bare_electron_affinity_eV": 7.09}, "film": {"formula": "BaSe3", "space_group": "P-42_1m", "lattice_lengths_A": [7.308, 7.308, 4.229], "face": "(100)", "cells_in_the_ending": 1, "outer_planes_before_relaxing": "Se, BaSe at 1.4 Å, Se at 2.8 Å", "on_the_relaxed_bare_face": "each element's outermost atom lies at a depth of 0.0 Å for Se and 1.7 Å for Ba", "note": "The lattice lengths are the unstrained crystal's, and the bare levels the strained film's.", "hse06_gap_eV": 1.86, "r2scan_rvv10_gap_without_spin_orbit_coupling_eV": 1.33, "spin_orbit_coupling_included": true, "bare_ionisation_energy_eV": 6.02, "bare_electron_affinity_eV": 4.16}, "fit": "3 cells of BaSe₃(100) on 2 of SrNiF₆(10-10), with [010] along [1-210], in 93.0 Å² and 228 atoms; the film is strained by +4.1% and −3.6% in the plane and +0.6% along its normal", "values": {"valence_offset_eV": 2.8, "conduction_offset_eV": 0.82, "work_of_separation_J_per_m2": 0.88, "shortest_distance_across_A": 1.85, "interface_dipole_eV": -2.11, "alignment": "staggered (type II), with the lower conduction edge in SrNiF₆ and the higher valence edge in BaSe₃"}, "standard_errors": {}, "definitions": {"valence_offset_eV": "The film's valence edge less the substrate's.", "conduction_offset_eV": "The film's conduction edge less the substrate's.", "work_of_separation_J_per_m2": "The energy to part the interface into two relaxed slabs, with the film still strained.", "shortest_distance_across_A": "The shortest distance between an atom of the substrate and one of the film.", "interface_dipole_eV": "How far joining raises the film's levels against the substrate's, from where a common vacuum level puts them."}, "search": ["the learned potential PET-MAD, with D3's dispersion, relaxed 32 placings, and has a work of separation of 1.10 J/m² for this one", "SrNiF₆ ends, before relaxing and in one cell of its face, in F, F₂ at 0.7 Å, SrNi at 1.4 Å, F₃ at 2.1 Å (the cut goes through a plane of F₃, and leaves it partly filled, with F)", "BaSe₃ ends, before relaxing and in one cell of its face, in Se, BaSe at 1.4 Å, Se at 2.8 Å"], "other_endings": [], "bonding": "shortest distance across 1.85 Å (Se–F, the film's atom first); contacts within 1.17 times their covalent radii and 0.7 Å of both atoms' shortest: Se–F 1.1 per nm² at 1.85 Å, Ba–F 8.6 per nm² at 2.48–2.86 Å", "structure": {"cell_A": [[0.0, 7.042, 0.0], [-13.203, 0.0, 0.0], [0.0, 0.0, 60.48]], "symbols": "F F F Sr Ni F F F F F F Sr Ni F F F F F F Sr Ni F F F F F F Sr Ni F F F F F F Sr Ni F F F F F F Sr Ni F F F F F F Sr Ni F F F F F F Sr Ni F F F F F F Sr Ni F F F F F F Sr Ni F F F F F F Sr Ni F F F F F F Sr Ni F F F F F F Sr Ni F F F F F F Sr Ni F F F F F F Sr Ni F F F F F F Sr Ni F F F F F F Sr Ni F F F F F F Sr Ni F F F Se Ba Se Se Se Ba Se Se Se Ba Se Se Se Ba Se Se Se Ba Se Se Se Ba Se Se Se Ba Se Se Se Ba Se Se Se Ba Se Se Se Ba Se Se Se Ba Se Se Se Ba Se Se Se Ba Se Se Se Ba Se Se Se Ba Se Se Se Ba Se Se Se Ba Se Se Se Ba Se Se Se Ba Se Se Se Ba Se Se Se Ba Se Se", "substrate_atoms": 144, "positions_from_the_learned_potential_A": [[-2.29, 7.03, 7.74], [-0.08, 1.2, 8.38], [-0.07, 5.85, 8.4], [-4.48, 0.0, 9.34], [-1.15, 0.0, 9.09], [-6.67, 3.51, 9.82], [-2.21, 5.77, 9.82], [-2.21, 1.27, 9.81], [-4.48, 4.73, 10.36], [-4.48, 2.31, 10.36], [-0.09, 0.01, 10.55], [-2.17, 3.52, 11.25], [-5.52, 3.52, 11.15], [-4.39, 7.04, 11.87], [-6.53, 2.3, 11.93], [-6.53, 4.75, 11.93], [-2.25, 1.22, 12.55], [-2.24, 5.82, 12.55], [-4.38, 3.53, 12.53], [-6.62, 7.04, 13.26], [-3.3, 7.04, 13.28], [-2.17, 3.52, 13.89], [-4.37, 5.81, 13.98], [-4.37, 1.23, 13.98], [-0.03, 4.75, 14.6], [-0.03, 2.29, 14.6], [-2.23, 7.04, 14.69], [-4.4, 3.52, 15.31], [-1.1, 3.52, 15.31], [-6.57, 7.04, 15.92], [-2.17, 2.29, 16.02], [-2.17, 4.75, 16.02], [-4.43, 1.23, 16.63], [-4.43, 5.81, 16.63], [-0.03, 3.52, 16.72], [-2.2, 7.04, 17.34], [-5.5, 7.04, 17.34], [-4.37, 3.52, 17.96], [-6.57, 5.81, 18.05], [-6.57, 1.23, 18.05], [-2.23, 4.75, 18.66], [-2.23, 2.29, 18.66], [-4.43, 7.04, 18.76], [-6.6, 3.52, 19.37], [-3.3, 3.52, 19.37], [-2.17, 7.04, 19.99], [-4.37, 2.29, 20.08], [-4.37, 4.75, 20.08], [-0.03, 1.23, 20.7], [-0.03, 5.81, 20.7], [-2.23, 3.52, 20.81], [-4.38, 7.03, 21.21], [-1.09, 7.03, 21.41], [-6.63, 3.48, 22.22], [-2.14, 5.82, 22.22], [-2.16, 1.2, 22.2], [-4.46, 4.71, 22.74], [-4.53, 2.19, 22.98], [-13.15, 7.03, 22.8], [-2.29, 3.44, 23.27], [-5.51, 3.55, 23.61], [-4.11, 6.57, 24.7], [-6.65, 2.43, 24.47], [-6.54, 4.84, 24.31], [-2.23, 1.25, 25.21], [-2.08, 5.96, 26.29], [-4.33, 3.68, 24.95], [-6.55, 0.1, 25.05], [-3.41, 0.22, 26.17], [-4.63, 6.19, 27.28], [-4.75, 1.39, 26.19], [-2.73, 0.86, 27.73], [-8.89, 7.03, 7.74], [-6.68, 1.2, 8.38], [-6.67, 5.85, 8.4], [-11.08, 0.0, 9.34], [-7.75, 0.0, 9.09], [-0.06, 3.51, 9.82], [-8.81, 5.77, 9.82], [-8.81, 1.27, 9.81], [-11.08, 4.73, 10.36], [-11.08, 2.31, 10.36], [-6.69, 0.01, 10.55], [-8.77, 3.52, 11.25], [-12.12, 3.52, 11.15], [-10.99, 7.04, 11.87], [-13.13, 2.3, 11.93], [-13.14, 4.75, 11.93], [-8.85, 1.22, 12.55], [-8.84, 5.82, 12.55], [-10.98, 3.53, 12.53], [-0.01, 7.04, 13.26], [-9.91, 7.04, 13.28], [-8.78, 3.52, 13.89], [-10.98, 5.81, 13.98], [-10.98, 1.23, 13.98], [-6.63, 4.75, 14.6], [-6.63, 2.29, 14.6], [-8.83, 7.04, 14.69], [-11.0, 3.52, 15.31], [-7.7, 3.52, 15.31], [-13.18, 7.04, 15.92], [-8.78, 2.29, 16.02], [-8.78, 4.75, 16.02], [-11.03, 1.23, 16.63], [-11.03, 5.81, 16.63], [-6.63, 3.52, 16.72], [-8.8, 7.04, 17.34], [-12.1, 7.04, 17.34], [-10.98, 3.52, 17.96], [-13.18, 5.81, 18.05], [-13.18, 1.23, 18.05], [-8.83, 4.75, 18.66], [-8.83, 2.29, 18.66], [-11.03, 7.04, 18.76], [0.0, 3.52, 19.37], [-9.9, 3.52, 19.37], [-8.78, 7.04, 19.99], [-10.98, 2.29, 20.08], [-10.98, 4.75, 20.08], [-6.63, 1.23, 20.7], [-6.63, 5.81, 20.7], [-8.83, 3.52, 20.81], [-10.99, 0.0, 21.26], [-7.69, 0.01, 21.4], [-0.03, 3.62, 22.2], [-8.74, 5.83, 22.21], [-8.73, 1.22, 22.23], [-11.09, 4.83, 22.94], [-11.12, 2.33, 22.78], [-6.5, 0.02, 22.76], [-8.9, 3.55, 23.3], [-12.14, 3.54, 23.61], [-10.83, 0.12, 24.4], [-0.03, 2.31, 24.31], [-0.02, 4.73, 24.47], [-8.78, 1.18, 25.57], [-8.75, 5.74, 25.19], [-11.0, 3.39, 24.97], [-13.17, 0.06, 25.15], [-9.91, 6.88, 25.94], [-11.1, 5.57, 26.39], [-11.12, 0.85, 26.85], [-8.92, 6.6, 27.59], [-4.58, 0.64, 52.74], [-6.72, 5.82, 51.04], [-5.9, 2.07, 51.41], [-4.6, 3.5, 49.97], [-4.46, 0.1, 48.94], [-6.72, 2.25, 47.59], [-3.14, 5.76, 47.52], [-4.46, 4.36, 46.13], [-4.62, 0.83, 45.31], [-6.74, 5.73, 43.88], [-5.92, 2.21, 43.88], [-4.62, 3.58, 42.45], [-4.46, 0.07, 41.63], [-6.74, 2.21, 40.21], [-3.15, 5.73, 40.21], [-4.46, 4.36, 38.78], [-4.62, 0.83, 37.96], [-6.74, 5.73, 36.53], [-5.92, 2.21, 36.53], [-4.62, 3.58, 35.1], [-4.46, 0.07, 34.28], [-6.75, 2.18, 32.81], [-3.16, 5.67, 32.89], [-4.43, 4.35, 31.4], [-4.67, 0.75, 30.63], [-6.85, 5.81, 29.04], [-6.05, 2.14, 29.27], [-4.92, 3.5, 27.85], [-0.18, 0.64, 52.74], [-2.32, 5.82, 51.04], [-1.5, 2.07, 51.41], [-0.2, 3.5, 49.97], [-0.06, 0.1, 48.94], [-2.32, 2.25, 47.59], [-11.94, 5.76, 47.52], [-0.05, 4.36, 46.13], [-0.22, 0.83, 45.31], [-2.34, 5.73, 43.88], [-1.52, 2.21, 43.88], [-0.22, 3.58, 42.45], [-0.06, 0.07, 41.63], [-2.34, 2.21, 40.21], [-11.95, 5.73, 40.21], [-0.05, 4.36, 38.78], [-0.22, 0.83, 37.96], [-2.34, 5.73, 36.53], [-1.52, 2.21, 36.53], [-0.22, 3.58, 35.1], [-0.06, 0.07, 34.28], [-2.34, 2.13, 32.79], [-11.95, 5.69, 32.93], [-0.08, 4.29, 31.26], [-0.25, 0.66, 30.43], [-2.51, 5.66, 28.87], [-1.08, 2.62, 29.37], [-13.11, 3.35, 27.55], [-8.99, 0.64, 52.74], [-11.12, 5.82, 51.04], [-10.3, 2.07, 51.41], [-9.0, 3.5, 49.97], [-8.86, 0.1, 48.94], [-11.12, 2.25, 47.59], [-7.54, 5.76, 47.52], [-8.86, 4.36, 46.13], [-9.02, 0.83, 45.31], [-11.14, 5.73, 43.88], [-10.32, 2.21, 43.88], [-9.02, 3.58, 42.45], [-8.86, 0.07, 41.63], [-11.14, 2.21, 40.21], [-7.55, 5.73, 40.21], [-8.86, 4.36, 38.78], [-9.02, 0.83, 37.96], [-11.14, 5.73, 36.53], [-10.32, 2.21, 36.53], [-9.02, 3.58, 35.1], [-8.86, 0.07, 34.28], [-11.19, 2.16, 32.83], [-7.56, 5.68, 32.91], [-8.86, 4.38, 31.4], [-9.08, 0.78, 30.7], [-11.06, 5.77, 28.91], [-10.25, 2.31, 29.32], [-8.91, 3.38, 27.84]], "relaxed_positions_A": [[-2.29, 7.03, 7.74], [-0.08, 1.2, 8.38], [-0.07, 5.85, 8.4], [-4.48, 0.0, 9.34], [-1.15, 0.0, 9.09], [-6.67, 3.51, 9.82], [-2.21, 5.77, 9.82], [-2.21, 1.27, 9.81], [-4.48, 4.73, 10.36], [-4.48, 2.31, 10.36], [-0.09, 0.01, 10.55], [-2.17, 3.52, 11.25], [-5.52, 3.52, 11.15], [-4.39, 7.04, 11.87], [-6.53, 2.3, 11.93], [-6.53, 4.75, 11.93], [-2.25, 1.22, 12.55], [-2.24, 5.82, 12.55], [-4.38, 3.53, 12.53], [-6.62, 7.04, 13.26], [-3.3, 7.04, 13.28], [-2.17, 3.52, 13.89], [-4.37, 5.81, 13.98], [-4.37, 1.23, 13.98], [-0.03, 4.75, 14.6], [-0.03, 2.29, 14.6], [-2.23, 7.04, 14.69], [-4.4, 3.52, 15.31], [-1.1, 3.52, 15.31], [-6.57, 7.04, 15.92], [-2.17, 2.29, 16.02], [-2.17, 4.75, 16.02], [-4.43, 1.23, 16.63], [-4.43, 5.81, 16.63], [-0.03, 3.52, 16.72], [-2.2, 7.04, 17.34], [-5.5, 7.04, 17.34], [-4.37, 3.52, 17.96], [-6.57, 5.81, 18.05], [-6.57, 1.23, 18.05], [-2.23, 4.75, 18.66], [-2.23, 2.29, 18.66], [-4.43, 7.04, 18.76], [-6.6, 3.52, 19.37], [-3.3, 3.52, 19.37], [-2.17, 7.04, 19.99], [-4.37, 2.29, 20.08], [-4.37, 4.75, 20.08], [-0.03, 1.23, 20.7], [-0.03, 5.81, 20.7], [-2.23, 3.52, 20.79], [-4.37, 7.01, 21.3], [-1.09, 7.03, 21.42], [-6.62, 3.51, 22.16], [-2.15, 5.81, 22.21], [-2.17, 1.19, 22.19], [-4.42, 4.7, 22.77], [-4.5, 2.17, 22.88], [-13.15, 7.02, 22.81], [-2.25, 3.4, 23.29], [-5.51, 3.5, 23.56], [-4.33, 6.63, 24.8], [-6.69, 2.34, 24.36], [-6.56, 4.75, 24.33], [-2.33, 1.17, 25.18], [-1.78, 5.86, 26.51], [-4.33, 3.54, 24.94], [-6.74, 0.01, 25.05], [-3.45, 0.21, 26.22], [-4.62, 6.2, 27.38], [-5.18, 1.6, 26.46], [-2.71, 0.95, 27.69], [-8.89, 7.03, 7.74], [-6.68, 1.2, 8.38], [-6.67, 5.85, 8.4], [-11.08, 0.0, 9.34], [-7.75, 0.0, 9.09], [-0.06, 3.51, 9.82], [-8.81, 5.77, 9.82], [-8.81, 1.27, 9.81], [-11.08, 4.73, 10.36], [-11.08, 2.31, 10.36], [-6.69, 0.01, 10.55], [-8.77, 3.52, 11.25], [-12.12, 3.52, 11.15], [-10.99, 7.04, 11.87], [-13.13, 2.3, 11.93], [-13.14, 4.75, 11.93], [-8.85, 1.22, 12.55], [-8.84, 5.82, 12.55], [-10.98, 3.53, 12.53], [-0.01, 7.04, 13.26], [-9.91, 7.04, 13.28], [-8.78, 3.52, 13.89], [-10.98, 5.81, 13.98], [-10.98, 1.23, 13.98], [-6.63, 4.75, 14.6], [-6.63, 2.29, 14.6], [-8.83, 7.04, 14.69], [-11.0, 3.52, 15.31], [-7.7, 3.52, 15.31], [-13.18, 7.04, 15.92], [-8.78, 2.29, 16.02], [-8.78, 4.75, 16.02], [-11.03, 1.23, 16.63], [-11.03, 5.81, 16.63], [-6.63, 3.52, 16.72], [-8.8, 7.04, 17.34], [-12.1, 7.04, 17.34], [-10.98, 3.52, 17.96], [-13.18, 5.81, 18.05], [-13.18, 1.23, 18.05], [-8.83, 4.75, 18.66], [-8.83, 2.29, 18.66], [-11.03, 7.04, 18.76], [0.0, 3.52, 19.37], [-9.9, 3.52, 19.37], [-8.78, 7.04, 19.99], [-10.98, 2.29, 20.08], [-10.98, 4.75, 20.08], [-6.63, 1.23, 20.7], [-6.63, 5.81, 20.7], [-8.83, 3.52, 20.8], [-10.98, -0.0, 21.4], [-7.68, 0.0, 21.41], [-0.03, 3.56, 22.13], [-8.74, 5.82, 22.19], [-8.74, 1.21, 22.22], [-11.08, 4.76, 22.86], [-11.1, 2.29, 22.75], [-6.48, -0.0, 22.77], [-8.89, 3.53, 23.36], [-12.15, 3.5, 23.54], [-10.99, 0.03, 24.3], [-0.07, 2.27, 24.26], [-0.06, 4.7, 24.37], [-8.88, 1.16, 25.36], [-8.83, 5.67, 25.05], [-11.05, 3.38, 24.92], [-13.23, -0.0, 25.2], [-9.97, 6.84, 25.84], [-11.13, 5.54, 26.39], [-11.12, 0.83, 26.81], [-8.75, 6.62, 27.5], [-4.55, 0.74, 52.65], [-6.68, 5.93, 50.95], [-5.86, 2.17, 51.33], [-4.57, 3.6, 49.88], [-4.42, 0.21, 48.85], [-6.69, 2.36, 47.5], [-3.11, 5.86, 47.43], [-4.42, 4.46, 46.05], [-4.59, 0.94, 45.22], [-6.71, 5.84, 43.8], [-5.89, 2.32, 43.8], [-4.58, 3.69, 42.37], [-4.42, 0.17, 41.55], [-6.7, 2.31, 40.12], [-3.12, 5.83, 40.13], [-4.42, 4.46, 38.7], [-4.59, 0.94, 37.87], [-6.71, 5.84, 36.45], [-5.89, 2.32, 36.45], [-4.58, 3.69, 35.02], [-4.42, 0.17, 34.2], [-6.73, 2.31, 32.84], [-3.11, 5.85, 32.74], [-4.44, 4.51, 31.29], [-4.65, 1.06, 30.51], [-6.77, 6.02, 29.1], [-6.08, 2.44, 29.17], [-5.03, 3.25, 27.28], [-0.15, 0.74, 52.65], [-2.28, 5.93, 50.95], [-1.46, 2.17, 51.33], [-0.17, 3.6, 49.88], [-0.02, 0.21, 48.85], [-2.29, 2.36, 47.5], [-11.91, 5.86, 47.43], [-0.02, 4.46, 46.05], [-0.19, 0.94, 45.22], [-2.31, 5.84, 43.8], [-1.49, 2.32, 43.8], [-0.18, 3.69, 42.37], [-0.02, 0.17, 41.55], [-2.3, 2.31, 40.12], [-11.92, 5.83, 40.13], [-0.02, 4.46, 38.7], [-0.19, 0.94, 37.87], [-2.31, 5.84, 36.45], [-1.49, 2.32, 36.45], [-0.18, 3.69, 35.02], [-0.02, 0.17, 34.2], [-2.34, 2.31, 32.75], [-11.87, 5.84, 32.83], [0.01, 4.5, 31.23], [-0.17, 0.81, 30.38], [-2.38, 5.82, 28.91], [-0.99, 2.69, 29.21], [-12.96, 3.37, 27.45], [-8.95, 0.74, 52.65], [-11.08, 5.93, 50.95], [-10.26, 2.17, 51.33], [-8.97, 3.6, 49.88], [-8.82, 0.21, 48.85], [-11.09, 2.36, 47.5], [-7.51, 5.86, 47.43], [-8.82, 4.46, 46.05], [-8.99, 0.94, 45.22], [-11.11, 5.84, 43.8], [-10.29, 2.32, 43.8], [-8.98, 3.69, 42.37], [-8.82, 0.17, 41.55], [-11.1, 2.31, 40.12], [-7.52, 5.83, 40.13], [-8.82, 4.46, 38.7], [-8.99, 0.94, 37.87], [-11.11, 5.84, 36.45], [-10.29, 2.32, 36.45], [-8.98, 3.69, 35.02], [-8.82, 0.17, 34.2], [-11.15, 2.3, 32.79], [-7.48, 5.82, 32.81], [-8.81, 4.49, 31.33], [-9.0, 0.94, 30.64], [-10.93, 5.91, 28.88], [-10.18, 2.41, 29.19], [-8.8, 3.43, 27.71]], "largest_force_eV_per_A": 0.026}, "notes_on_the_results": {"warnings": ["SrNiF₆'s bare levels, and so the dipole, are those of its partly filled plane, and may be far from a real surface's. So may the line-up, where the crystals hardly bond.", "The joined cell has next to no gap in r²SCAN, so the offsets depend on how the states there are filled.", "The joined cell has rearranged, moving an atom of F in SrNiF₆ by 1.8 Å, and another search could end elsewhere."]}, "run_times": ["structure search with the learned potential PET-MAD and D3 (228 atoms): 642 s on 16 vCPUs (AMD EPYC).", "r²SCAN+rVV10 potentials and edges of a bulk crystal in our DFT code, 2 runs (8 atoms): 6 to 7 s each on 16 vCPUs (AMD EPYC).", "HSE06 band edges of a bulk crystal in our DFT code, 2 runs (8 atoms): 7 to 23 s each on 16 vCPUs (AMD EPYC).", "r²SCAN+rVV10 relaxation of a slab in our DFT code, 3 runs (84 to 228 atoms): 79 to 2,905 s each on 16 vCPUs (Intel Xeon).", "r²SCAN+rVV10 single point of a slab in our DFT code, 3 runs (84 to 228 atoms): 111 to 838 s each on 16 vCPUs (Intel Xeon)."]}